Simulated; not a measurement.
{"series": "Ordered monolayers: R–C≡CH → RCC* + ½ H₂; bare Ru(0001); 3.97 molecules per nm²", "what_changes": "the tail", "about": "These values are gathered from the members' own records, and the series may have further members that aren't given here. A pair of members is compared in the methods that have both. The methods disagree on it if two put it in opposite orders, each by more than any stated margin, and it's otherwise too close to tell if one is within that margin. Signs are counted likewise. A percentage is null where the mean size is within the margin. Agreement between methods doesn't show that they're right.", "quantities": [{"quantity": "the energy of the equation, per molecule, in eV", "methods_and_checks": ["Plane-wave PAW DFT in VASP 6.6.1, at 0 K with no vibrations. rev-vdW-DF2 relaxed the structures, and r²SCAN+rVV10, optB88-vdW and BEEF-vdW are single points on those. These calculations missed our marks against measured monolayers, as their changes of work function are off by 69 to 87%, mostly too negative, and their energies are unchecked. A second, harder search of 55 random layers found a packing over 0.1 eV lower for 3 of them, by up to 0.3 eV (16%). It moved their changes of work function, which depend strongly on the packing, by about 0.14 eV (12%) on average, and by up to 1.6 eV."], "members": [{"member": "R = butyl", "rev-vdW-DF2": -2.82, "r²SCAN+rVV10": -3.02, "optB88-vdW": -2.72, "BEEF-vdW": -2.22}, {"member": "R = phenyl", "rev-vdW-DF2": -2.88, "r²SCAN+rVV10": -3.12, "optB88-vdW": -2.78, "BEEF-vdW": -2.24}, {"member": "R = dodecyl", "rev-vdW-DF2": -3.54, "r²SCAN+rVV10": -3.77, "optB88-vdW": -3.72, "BEEF-vdW": -2.76}, {"member": "R = octadecyl", "rev-vdW-DF2": -4.08, "r²SCAN+rVV10": -4.31, "optB88-vdW": -4.49, "BEEF-vdW": -3.22}], "agreement": {"margin": 0.1, "all methods": {"on_each_member's_sign": {"agree": 4, "disagree": 0}, "on_each_pair's_order": {"agree": 5, "disagree": 0, "too_close_to_tell": 1}}, "r²SCAN+rVV10 against rev-vdW-DF2": {"on_each_member's_sign": {"agree": 4, "disagree": 0}, "on_each_pair's_order": {"agree": 5, "disagree": 0, "too_close_to_tell": 1}, "mean_difference": -0.225, "mean_absolute_difference_as_percent_of_the_mean_size": 6.8, "mean_absolute_difference_in_changes_between_members_as_percent_of_their_mean_size": 2.7}, "optB88-vdW against rev-vdW-DF2": {"on_each_member's_sign": {"agree": 4, "disagree": 0}, "on_each_pair's_order": {"agree": 5, "disagree": 0, "too_close_to_tell": 1}, "mean_difference": -0.0975, "mean_absolute_difference_as_percent_of_the_mean_size": 5.9, "mean_absolute_difference_in_changes_between_members_as_percent_of_their_mean_size": 40.8}, "BEEF-vdW against rev-vdW-DF2": {"on_each_member's_sign": {"agree": 4, "disagree": 0}, "on_each_pair's_order": {"agree": 5, "disagree": 0, "too_close_to_tell": 1}, "mean_difference": 0.72, "mean_absolute_difference_as_percent_of_the_mean_size": 21.6, "mean_absolute_difference_in_changes_between_members_as_percent_of_their_mean_size": 20.7}}}, {"quantity": "the change of work function, in eV", "methods_and_checks": ["Plane-wave PAW DFT in VASP 6.6.1, at 0 K with no vibrations. rev-vdW-DF2 relaxed the structures, and r²SCAN+rVV10, optB88-vdW and BEEF-vdW are single points on those. These calculations missed our marks against measured monolayers, as their changes of work function are off by 69 to 87%, mostly too negative, and their energies are unchecked. A second, harder search of 55 random layers found a packing over 0.1 eV lower for 3 of them, by up to 0.3 eV (16%). It moved their changes of work function, which depend strongly on the packing, by about 0.14 eV (12%) on average, and by up to 1.6 eV."], "members": [{"member": "R = butyl", "rev-vdW-DF2": -1.29, "r²SCAN+rVV10": -1.29, "optB88-vdW": -1.25, "BEEF-vdW": -1.12}, {"member": "R = phenyl", "rev-vdW-DF2": -1.24, "r²SCAN+rVV10": -1.23, "optB88-vdW": -1.19, "BEEF-vdW": -1.06}, {"member": "R = dodecyl", "rev-vdW-DF2": -1.28, "r²SCAN+rVV10": -1.28, "optB88-vdW": -1.24, "BEEF-vdW": -1.13}, {"member": "R = octadecyl", "rev-vdW-DF2": -1.28, "r²SCAN+rVV10": -1.29, "optB88-vdW": -1.24, "BEEF-vdW": -1.12}], "agreement": {"margin": 0.3, "all methods": {"on_each_member's_sign": {"agree": 4, "disagree": 0}, "on_each_pair's_order": {"agree": 0, "disagree": 0, "too_close_to_tell": 6}}, "r²SCAN+rVV10 against rev-vdW-DF2": {"on_each_member's_sign": {"agree": 4, "disagree": 0}, "on_each_pair's_order": {"agree": 0, "disagree": 0, "too_close_to_tell": 6}, "mean_difference": 0.0, "mean_absolute_difference_as_percent_of_the_mean_size": 0.4, "mean_absolute_difference_in_changes_between_members_as_percent_of_their_mean_size": null}, "optB88-vdW against rev-vdW-DF2": {"on_each_member's_sign": {"agree": 4, "disagree": 0}, "on_each_pair's_order": {"agree": 0, "disagree": 0, "too_close_to_tell": 6}, "mean_difference": 0.0425, "mean_absolute_difference_as_percent_of_the_mean_size": 3.3, "mean_absolute_difference_in_changes_between_members_as_percent_of_their_mean_size": null}, "BEEF-vdW against rev-vdW-DF2": {"on_each_member's_sign": {"agree": 4, "disagree": 0}, "on_each_pair's_order": {"agree": 0, "disagree": 0, "too_close_to_tell": 6}, "mean_difference": 0.165, "mean_absolute_difference_as_percent_of_the_mean_size": 13.0, "mean_absolute_difference_in_changes_between_members_as_percent_of_their_mean_size": null}}}]}